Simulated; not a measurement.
{"material": "P2₁ Te₂O₅(001) on P2/c NiWO₄(120)", "family": "junctions of semiconductors and insulators", "design": {"substrate": "NiWO4", "film": "Te2O5", "fit": 1}, "method": "One abrupt interface between two stoichiometric slabs in vacuum, at 0 K, with the film strained to the substrate. Indices are on the axes of each space group's standard setting. Each crystal was relaxed beforehand in r²SCAN+rVV10 in VASP. The learned potential PET-MAD ranked its faces and endings, and with D3 chose the arrangement, and but for magnetic metals and some other magnets set the film's thinning and inner displacements and each slab's far face, which DFT holds as they are. r²SCAN+rVV10 in our DFT code (PAW, 480 eV, dipole correction) relaxed up to 6 Å on each side of the interface, and the same atoms of each slab alone, for up to three pairs of endings. The values are those of the pair with the highest work of separation less the cost of its two cuts, which is the potential's less what the bare slabs gain in DFT. Band edges are those of the unstrained bulk crystals in HSE06, plus any spin–orbit shift from r²SCAN in VASP, lined up by the atoms' potentials in each slab's middle, and followed to the interface along any field there.", "check_against_measurements": {"summary": "The valence offsets were compared with published measurements on 103 pairs, whatever face was measured, and the conduction offsets on 40, many of them derived from measured gaps. They were 0.91 and 0.93 eV off (root mean square). Half of the valence offsets were within 0.38 eV, but 19 missed by over 1 eV, and the worst by 3.9 eV. Sorted afterwards, those with a face that is said to be made neutral by a partly filled plane, or with a warning of a field, did no better than predicting no change, and those with a gap of over 6 eV were about 1.2 eV off. The work and the dipole are unchecked. About a fifth of the library was added after this comparison: most of its magnets, ordered alloys and semimetals, every crystal of over 24 atoms, and those with Pr, Nd or a noble gas.", "properties": {"valence offset": {"bar": "missed, with a mean error in a change of 0.92 eV, against a bar of 0.35 and 1.76 for predicting no change", "least_change_taken_as_resolved": "0.95 eV"}, "conduction offset": {"bar": "missed, with a mean error in a change of 0.70 eV, against a bar of 0.35 and 1.42 for predicting no change", "least_change_taken_as_resolved": "0.95 eV"}}}, "warnings": ["HSE06 can miss a magnet's gap by over 1 eV. It makes those of iron(III)'s and chromium(III)'s oxides too wide, and those of manganese(II)'s compounds too narrow.", "Nothing tests how far the two crystals would react in time, or whether this interface could be grown. Other faces, endings or oxygen contents can give very different values."], "caution": "Some of these results are doubtful; see the notes after them.", "substrate": {"formula": "NiWO4", "space_group": "P2/c", "lattice_lengths_A": [4.557, 5.634, 4.89], "face": "(120)", "cells_in_the_ending": 1, "outer_planes_before_relaxing": "Ni, O₂ at 0.4 Å, WO at 1.4 Å, O₃ at 1.7 Å (the cut goes through a plane of O₄, and leaves it partly filled, with O₂)", "on_the_relaxed_bare_face": "each element's outermost atom lies at a depth of 0.0 Å for O, 0.6 Å for Ni and 1.3 Å for W", "hse06_gap_eV": 3.89, "r2scan_rvv10_gap_without_spin_orbit_coupling_eV": 2.11, "spin_orbit_coupling_included": false, "bare_ionisation_energy_eV": 8.19, "bare_electron_affinity_eV": 4.3}, "film": {"formula": "Te2O5", "space_group": "P2_1", "lattice_lengths_A": [5.371, 4.681, 7.903], "face": "(001)", "cells_in_the_ending": 1, "outer_planes_before_relaxing": "O, Te at 0.8 Å, O₂ at 2.1 Å, O₂ at 3.0 Å (the cut goes through a plane of O₂, and leaves it partly filled, with O)", "on_the_relaxed_bare_face": "each element's outermost atom lies at a depth of 0.0 Å for O and 0.8 Å for Te", "note": "The lattice lengths are the unstrained crystal's, and the bare levels the strained film's.", "hse06_gap_eV": 3.33, "r2scan_rvv10_gap_without_spin_orbit_coupling_eV": 2.56, "spin_orbit_coupling_included": true, "bare_ionisation_energy_eV": 8.35, "bare_electron_affinity_eV": 5.01}, "fit": "2 cells of Te₂O₅(001) on 1 of NiWO₄(120), with [010] along [001], in 52.4 Å² and 180 atoms; the film is strained by +4.5% and −0.3% in the plane and −0.7% along its normal", "values": {"valence_offset_eV": -0.53, "conduction_offset_eV": -1.08, "work_of_separation_J_per_m2": 0.88, "shortest_distance_across_A": 1.96, "interface_dipole_eV": -0.38, "alignment": "staggered (type II), with the lower conduction edge in Te₂O₅ and the higher valence edge in NiWO₄"}, "standard_errors": {}, "definitions": {"valence_offset_eV": "The film's valence edge less the substrate's.", "conduction_offset_eV": "The film's conduction edge less the substrate's.", "work_of_separation_J_per_m2": "The energy to part the interface into two relaxed slabs, with the film still strained.", "shortest_distance_across_A": "The shortest distance between an atom of the substrate and one of the film.", "interface_dipole_eV": "How far joining raises the film's levels against the substrate's, from where a common vacuum level puts them."}, "search": ["the learned potential PET-MAD, with D3's dispersion, relaxed 32 placings, and has a work of separation of 0.83 J/m² for this one", "NiWO₄ ends, before relaxing and in one cell of its face, in Ni, O₂ at 0.4 Å, WO at 1.4 Å, O₃ at 1.7 Å (the cut goes through a plane of O₄, and leaves it partly filled, with O₂)", "Te₂O₅ ends, before relaxing and in one cell of its face, in O, Te at 0.8 Å, O₂ at 2.1 Å, O₂ at 3.0 Å (the cut goes through a plane of O₂, and leaves it partly filled, with O)", "Te₂O₅ is chiral, and the search may have laid it in either hand", "the potential has no spin, and was given Mg in place of Ni"], "other_endings": [], "bonding": "shortest distance across 1.96 Å (O–Ni, the film's atom first); contacts within 1.17 times their covalent radii and 0.7 Å of both atoms' shortest: O–Ni 1.9 per nm² at 1.96 Å, O–W 1.9 per nm² at 1.96 Å, Te–O 3.8 per nm² at 2.01–2.28 Å", "magnetism": ["bulk NiWO₄ is antiferromagnetic, with 1.6 µB on Ni, which came lowest from 7 collinear starts in VASP's r²SCAN before it was relaxed, by 11 meV for each magnetic atom; longer and non-collinear orders weren't tried, and the real crystal's may differ", "in our DFT code's spheres, which differ from VASP's, its magnetic atoms nearest the interface have 1.6 µB on Ni, against 1.6 µB on Ni at the bare face; inside the slab they have 1.6 µB on Ni", "NiWO₄'s cells are counted as magnetic ones, and its slab's moments needn't cancel", "NiWO₄'s edges leave out spin–orbit coupling", "with spins started as in the bulk, the joined cell has 0.0 µB, and its parts 0.0"], "moments_of_the_structures_atoms_bohr_magnetons": [-1.59, -0.04, -0.05, -0.01, -0.03, 0.03, 0.02, -0.04, 0.0, 1.65, 0.02, -0.1, 0.02, -0.07, -1.64, 0.0, 0.02, -0.05, -0.07, 0.03, -0.0, -1.64, -0.05, 0.02, -0.03, 0.04, 1.63, -0.0, -0.02, 0.06, 0.05, -0.02, -0.0, 1.63, 0.06, -0.02, 0.02, -0.05, -1.62, -0.0, 0.02, -0.05, -0.06, 0.02, -0.0, -1.62, -0.05, 0.02, -0.02, 0.05, 1.62, 0.0, -0.02, 0.05, 0.05, -0.02, 0.0, 1.62, 0.06, -0.02, 0.02, -0.06, -1.63, -0.0, 0.02, -0.05, -0.06, 0.01, 0.0, -1.62, -0.05, 0.02, -0.02, 0.06, 1.63, 0.0, -0.04, 0.07, 0.05, -0.01, 0.0, 1.62, 0.06, -0.02, 0.02, -0.02, -1.6, -0.0, 0.05, -0.02, -0.03, 0.03, 0.01, 0.03, 0.05, 1.58, 0.0, 0.0, 0.0, -0.0, 0.0, 0.0, 0.0, 0.0, 0.0, 0.0, -0.0, 0.0, 0.0, 0.0, -0.0, -0.0, -0.0, 0.0, -0.0, -0.0, 0.0, 0.0, -0.0, -0.0, -0.0, 0.0, 0.0, 0.0, 0.0, 0.0, -0.0, -0.0, 0.0, -0.0, -0.0, 0.0, 0.0, 0.0, 0.0, 0.0, 0.0, 0.04, 0.0, -0.0, -0.0, -0.0, -0.0, 0.0, -0.0, -0.0, 0.0, 0.0, 0.0, 0.0, -0.0, -0.0, -0.0, -0.0, -0.0, 0.0, -0.0, -0.0, 0.0, 0.0, -0.0, -0.0, 0.0, 0.0, 0.0, -0.0, -0.0, -0.0, 0.0, -0.0, 0.0, 0.0, 0.0, 0.0, 0.0, 0.0, 0.0, 0.0, 0.0, 0.01], "structure": {"cell_A": [[4.89, 0.0, 0.0], [-0.04, 10.714, 0.0], [0.0, 0.0, 57.6]], "symbols": "Ni O O W O O O O W Ni O O O O Ni W O O O O W Ni O O O O Ni W O O O O W Ni O O O O Ni W O O O O W Ni O O O O Ni W O O O O W Ni O O O O Ni W O O O O W Ni O O O O Ni W O O O O W Ni O O O O Ni W O O O O W O O Ni O Te O O O O Te Te O O O O Te O O Te O O O O Te Te O O O O Te O O Te O O O O Te Te O O O O Te O O Te O O O O Te Te O O O O Te O O Te O O O O Te Te O O O O Te O O Te O O O O Te Te O O O O Te O", "substrate_atoms": 96, "positions_from_the_learned_potential_A": [[0.63, 6.97, 7.58], [4.35, 8.46, 7.13], [0.71, 5.12, 7.01], [1.45, 4.07, 8.26], [3.06, 4.76, 8.43], [1.53, 2.33, 7.97], [2.76, 10.48, 8.28], [2.13, 7.77, 8.57], [3.61, 9.0, 8.66], [1.27, 0.72, 9.22], [4.43, 1.65, 9.7], [4.68, 7.12, 9.48], [0.29, 9.59, 9.54], [0.57, 4.39, 9.8], [3.75, 5.43, 10.17], [1.25, 7.89, 10.51], [2.78, 8.95, 10.64], [2.01, 6.32, 10.9], [2.96, 3.68, 10.94], [2.14, 1.02, 11.06], [3.71, 2.07, 11.24], [1.26, 4.47, 11.75], [4.43, 5.59, 12.12], [4.61, 0.38, 12.13], [0.37, 2.72, 12.16], [0.45, 8.31, 12.05], [3.64, 9.37, 12.51], [1.25, 1.06, 13.02], [2.82, 2.13, 13.21], [1.98, 10.17, 13.36], [2.91, 7.6, 13.36], [2.11, 4.93, 13.51], [3.68, 6.0, 13.7], [1.22, 8.42, 14.11], [4.42, 9.46, 14.51], [4.56, 4.28, 14.54], [0.35, 6.65, 14.57], [0.49, 1.48, 14.6], [3.69, 2.51, 15.01], [1.23, 4.93, 15.42], [2.8, 6.01, 15.61], [2.0, 3.34, 15.75], [2.93, 0.76, 15.76], [2.09, 8.8, 15.9], [3.66, 9.88, 16.09], [1.24, 1.58, 16.51], [4.44, 2.62, 16.91], [4.54, 8.16, 16.94], [0.33, 10.53, 16.97], [0.47, 5.35, 17.0], [3.67, 6.39, 17.4], [1.21, 8.81, 17.82], [2.78, 9.88, 18.01], [1.98, 7.21, 18.15], [2.91, 4.64, 18.16], [2.11, 1.96, 18.3], [3.68, 3.04, 18.49], [1.22, 5.46, 18.9], [4.42, 6.5, 19.31], [4.56, 1.32, 19.34], [0.35, 3.69, 19.36], [0.45, 9.23, 19.4], [3.65, 10.26, 19.8], [1.23, 1.97, 20.21], [2.8, 3.05, 20.4], [2.0, 0.37, 20.55], [2.89, 8.51, 20.55], [2.09, 5.84, 20.69], [3.63, 6.9, 20.86], [1.22, 9.31, 21.4], [4.4, 10.38, 21.8], [4.53, 5.23, 21.77], [0.28, 7.57, 21.77], [0.5, 2.4, 21.79], [3.66, 3.49, 22.2], [1.18, 5.89, 22.69], [2.72, 6.97, 22.8], [1.96, 4.3, 23.01], [2.93, 1.72, 22.99], [2.12, 9.75, 23.2], [3.71, 0.16, 23.36], [1.24, 2.56, 23.88], [4.42, 3.54, 24.28], [4.56, 9.1, 24.33], [0.34, 0.79, 24.23], [0.45, 6.34, 24.21], [3.59, 7.3, 24.57], [1.27, 9.73, 25.09], [2.83, 0.21, 25.24], [2.06, 8.24, 25.51], [3.08, 5.62, 25.51], [1.98, 3.14, 25.7], [3.55, 3.95, 25.79], [4.19, 2.32, 26.97], [0.66, 10.29, 26.72], [3.76, 0.42, 26.95], [1.22, 9.19, 50.59], [2.64, 9.77, 49.67], [1.86, 0.39, 48.47], [2.61, 3.0, 48.33], [4.61, 9.76, 47.43], [4.72, 1.72, 47.37], [1.04, 0.36, 46.75], [3.49, 3.02, 46.61], [2.27, 1.65, 45.98], [2.14, 9.69, 45.97], [0.11, 0.32, 45.08], [4.27, 3.03, 44.89], [0.35, 9.72, 43.7], [3.61, 10.14, 42.93], [1.2, 0.74, 42.77], [2.84, 1.16, 42.0], [1.84, 2.5, 40.81], [2.52, 10.5, 40.67], [4.59, 1.14, 39.79], [4.63, 9.17, 39.75], [1.0, 2.47, 39.14], [3.41, 10.48, 38.99], [2.19, 9.13, 38.37], [2.14, 1.08, 38.35], [0.1, 2.44, 37.46], [4.24, 10.45, 37.31], [0.39, 1.07, 36.12], [3.64, 1.49, 35.36], [1.19, 2.81, 35.2], [2.83, 3.22, 34.42], [1.82, 9.93, 33.2], [2.63, 1.9, 33.03], [4.53, 3.41, 32.13], [0.05, 0.8, 32.0], [1.08, 9.98, 31.47], [3.52, 1.95, 31.33], [2.51, 0.44, 30.73], [2.06, 8.48, 30.7], [0.29, 10.1, 29.7], [4.21, 2.04, 29.52], [0.09, 8.68, 28.41], [3.37, 9.4, 27.87], [1.24, 3.83, 50.59], [2.66, 4.42, 49.67], [1.84, 5.74, 48.47], [2.59, 8.35, 48.33], [4.62, 4.4, 47.43], [4.7, 7.08, 47.37], [1.02, 5.72, 46.75], [3.47, 8.38, 46.61], [2.25, 7.01, 45.98], [2.16, 4.34, 45.97], [0.09, 5.68, 45.08], [4.25, 8.38, 44.89], [0.37, 4.37, 43.7], [3.63, 4.79, 42.93], [1.18, 6.1, 42.77], [2.82, 6.52, 42.0], [1.82, 7.86, 40.81], [2.54, 5.14, 40.67], [4.57, 6.5, 39.79], [4.65, 3.81, 39.75], [0.98, 7.82, 39.14], [3.43, 5.12, 38.99], [2.21, 3.78, 38.37], [2.12, 6.44, 38.35], [0.08, 7.8, 37.46], [4.26, 5.09, 37.31], [0.37, 6.43, 36.12], [3.62, 6.85, 35.36], [1.17, 8.16, 35.2], [2.81, 8.58, 34.42], [1.84, 4.57, 33.2], [2.57, 7.27, 33.04], [4.49, 8.81, 32.06], [4.86, 6.12, 32.09], [1.06, 4.63, 31.49], [3.48, 7.29, 31.35], [2.42, 5.81, 30.74], [2.08, 3.13, 30.71], [0.2, 4.64, 29.78], [4.27, 7.33, 29.62], [0.43, 3.23, 28.37], [4.48, 4.66, 27.38]], "relaxed_positions_A": [[0.63, 6.97, 7.58], [4.35, 8.46, 7.13], [0.71, 5.12, 7.01], [1.45, 4.07, 8.26], [3.06, 4.76, 8.43], [1.53, 2.33, 7.97], [2.76, 10.48, 8.28], [2.13, 7.77, 8.57], [3.61, 9.0, 8.66], [1.27, 0.72, 9.22], [4.43, 1.65, 9.7], [4.68, 7.12, 9.48], [0.29, 9.59, 9.54], [0.57, 4.39, 9.8], [3.75, 5.43, 10.17], [1.25, 7.89, 10.51], [2.78, 8.95, 10.64], [2.01, 6.32, 10.9], [2.96, 3.68, 10.94], [2.14, 1.02, 11.06], [3.71, 2.07, 11.24], [1.26, 4.47, 11.75], [4.43, 5.59, 12.12], [4.61, 0.38, 12.13], [0.37, 2.72, 12.16], [0.45, 8.31, 12.05], [3.64, 9.37, 12.51], [1.25, 1.06, 13.02], [2.82, 2.13, 13.21], [1.98, 10.17, 13.36], [2.91, 7.6, 13.36], [2.11, 4.93, 13.51], [3.68, 6.0, 13.7], [1.22, 8.42, 14.11], [4.42, 9.46, 14.51], [4.56, 4.28, 14.54], [0.35, 6.65, 14.57], [0.49, 1.48, 14.6], [3.69, 2.51, 15.01], [1.23, 4.93, 15.42], [2.8, 6.01, 15.61], [2.0, 3.34, 15.75], [2.93, 0.76, 15.76], [2.09, 8.8, 15.9], [3.66, 9.88, 16.09], [1.24, 1.58, 16.51], [4.44, 2.62, 16.91], [4.54, 8.16, 16.94], [0.33, 10.53, 16.97], [0.47, 5.35, 17.0], [3.67, 6.39, 17.4], [1.21, 8.81, 17.82], [2.78, 9.88, 18.01], [1.98, 7.21, 18.15], [2.91, 4.64, 18.16], [2.11, 1.96, 18.3], [3.68, 3.04, 18.49], [1.22, 5.46, 18.9], [4.42, 6.5, 19.31], [4.56, 1.32, 19.34], [0.35, 3.69, 19.36], [0.45, 9.23, 19.4], [3.65, 10.26, 19.8], [1.23, 1.97, 20.21], [2.8, 3.05, 20.4], [2.0, 0.37, 20.55], [2.89, 8.51, 20.55], [2.09, 5.84, 20.69], [3.64, 6.9, 20.87], [1.2, 9.33, 21.3], [4.41, 10.36, 21.74], [4.53, 5.21, 21.74], [0.32, 7.57, 21.76], [0.46, 2.39, 21.79], [3.66, 3.46, 22.19], [1.18, 5.87, 22.66], [2.75, 6.94, 22.8], [1.97, 4.26, 22.96], [2.9, 1.69, 22.93], [2.08, 9.73, 23.11], [3.7, 0.13, 23.3], [1.21, 2.53, 23.7], [4.42, 3.5, 24.15], [4.54, 9.05, 24.22], [0.35, 0.75, 24.17], [0.4, 6.3, 24.17], [3.61, 7.23, 24.56], [1.25, 9.68, 24.96], [2.83, 0.14, 25.17], [2.04, 8.17, 25.36], [3.0, 5.55, 25.37], [1.92, 3.03, 25.54], [3.48, 3.88, 25.63], [4.14, 2.21, 26.78], [0.62, 10.22, 26.63], [3.75, 0.33, 26.88], [1.22, 9.17, 50.34], [2.64, 9.76, 49.42], [1.86, 0.37, 48.22], [2.61, 2.98, 48.08], [4.61, 9.74, 47.18], [4.73, 1.7, 47.13], [1.04, 0.34, 46.51], [3.49, 3.01, 46.37], [2.27, 1.64, 45.73], [2.14, 9.68, 45.72], [0.11, 0.31, 44.83], [4.27, 3.01, 44.64], [0.35, 9.71, 43.45], [3.61, 10.13, 42.69], [1.2, 0.73, 42.53], [2.84, 1.14, 41.75], [1.84, 2.48, 40.57], [2.52, 10.48, 40.43], [4.59, 1.13, 39.54], [4.63, 9.15, 39.5], [1.0, 2.45, 38.9], [3.41, 10.46, 38.74], [2.19, 9.12, 38.12], [2.15, 1.07, 38.1], [0.1, 2.42, 37.21], [4.24, 10.43, 37.07], [0.39, 1.06, 35.88], [3.64, 1.48, 35.11], [1.2, 2.79, 34.95], [2.83, 3.21, 34.18], [1.81, 9.89, 32.95], [2.63, 1.87, 32.81], [4.56, 3.33, 31.91], [-0.01, 0.69, 31.78], [1.07, 9.92, 31.23], [3.51, 1.9, 31.11], [2.46, 0.42, 30.51], [2.08, 8.45, 30.47], [0.28, 10.02, 29.47], [4.2, 1.94, 29.32], [0.08, 8.61, 28.17], [3.33, 9.3, 27.69], [1.24, 3.81, 50.34], [2.66, 4.4, 49.42], [1.84, 5.73, 48.22], [2.59, 8.34, 48.08], [4.63, 4.38, 47.18], [4.71, 7.06, 47.13], [1.02, 5.7, 46.51], [3.47, 8.36, 46.37], [2.25, 6.99, 45.73], [2.16, 4.32, 45.72], [0.09, 5.66, 44.83], [4.25, 8.37, 44.64], [0.37, 4.35, 43.45], [3.63, 4.77, 42.69], [1.18, 6.08, 42.53], [2.82, 6.5, 41.75], [1.82, 7.84, 40.57], [2.54, 5.12, 40.43], [4.57, 6.48, 39.54], [4.65, 3.79, 39.5], [0.98, 7.81, 38.9], [3.43, 5.1, 38.74], [2.21, 3.76, 38.12], [2.13, 6.42, 38.1], [0.08, 7.78, 37.21], [4.26, 5.07, 37.07], [0.37, 6.41, 35.88], [3.62, 6.83, 35.11], [1.18, 8.15, 34.95], [2.81, 8.56, 34.18], [1.84, 4.54, 32.97], [2.58, 7.25, 32.81], [4.53, 8.71, 31.83], [4.81, 6.04, 31.87], [1.05, 4.58, 31.26], [3.47, 7.22, 31.12], [2.37, 5.79, 30.51], [2.13, 3.12, 30.49], [0.21, 4.56, 29.57], [4.27, 7.27, 29.42], [0.39, 3.13, 28.17], [4.38, 4.55, 27.24]], "largest_force_eV_per_A": 0.213}, "notes_on_the_results": {"warnings": ["NiWO₄'s bare levels, and so the dipole, are those of its partly filled plane, and may be far from a real surface's. So may the line-up, where the crystals hardly bond.", "Te₂O₅'s bare levels, and so the dipole, are those of its partly filled plane, and may be far from a real surface's. So may the line-up, where the crystals hardly bond.", "The joined cell has rearranged, moving an atom of O in Te₂O₅ by 1.3 Å, and another search could end elsewhere."]}, "run_times": ["structure search with the learned potential PET-MAD and D3 (180 atoms): 651 s on 16 vCPUs (AMD EPYC).", "r²SCAN+rVV10 potentials and edges of a bulk crystal in our DFT code, 2 runs (14 to 24 atoms): 13 to 18 s each on 16 vCPUs (AMD EPYC).", "HSE06 band edges of a bulk crystal in our DFT code (24 atoms): 15 s on 60 vCPUs (AMD EPYC).", "HSE06 band edges of a bulk crystal in our DFT code (14 atoms): 17 s on 16 vCPUs (AMD EPYC).", "r²SCAN+rVV10 relaxation of a slab in our DFT code, 4 runs (84 to 180 atoms): 119 to 3,834 s each on 16 vCPUs (AMD EPYC, Intel Xeon).", "r²SCAN+rVV10 single point of a slab in our DFT code, 3 runs (84 to 180 atoms): 65 to 431 s each on 16 vCPUs (AMD EPYC, Intel Xeon)."]}